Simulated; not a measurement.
{"material": "I4/mcm Fe₂B(001) on R-3m BaSiF₆(10-10)", "family": "metals on semiconductors and insulators", "design": {"substrate": "BaSiF6", "film": "Fe2B", "fit": 1}, "method": "One abrupt interface between two stoichiometric slabs in vacuum, at 0 K, with the film strained to the substrate. Indices are on the axes of each space group's standard setting. Each crystal was relaxed beforehand in r²SCAN+rVV10 in VASP. The learned potential PET-MAD ranked its faces and endings, and with D3 chose the arrangement, and but for magnetic metals and some other magnets set the film's thinning and inner displacements and each slab's far face, which DFT holds as they are. r²SCAN+rVV10 in our DFT code (PAW, 480 eV, dipole correction) relaxed up to 6 Å on each side of the interface, and the same atoms of each slab alone, for up to three pairs of endings. The values are those of the pair with the highest work of separation less the cost of its two cuts, which is the potential's less what the bare slabs gain in DFT. Band edges are those of the unstrained bulk crystals in HSE06, plus any spin–orbit shift from r²SCAN in VASP, lined up by the atoms' potentials in each slab's middle, and followed to the interface along any field there.", "check_against_measurements": {"summary": "The barriers were compared with published measurements on 249 pairs, whatever face was measured and with a pair's two barriers related by its measured gap, and were 0.45 eV off for electrons and 0.53 for holes (root mean square), with the largest misses on wide gaps. Their differences between two substrates under one metal beat predicting none, though for electrons only narrowly without the gaps of over 5 eV, but those between two metals on one substrate didn't: they were 0.44 eV off against 0.38, though 70% of those measured at 0.2 eV or more had the right sign. The works were compared with those of 62 pairs, mostly from liquid drops on ceramics or glass and then raised by 28% (the median by which the solid metals' calculated surface energies exceed their liquids' measured surface tensions), and were 0.76 J/m² too high on average, most of all on nitrides, SiC and diamond, and their differences were worse than predicting none (1.04 against 0.54 J/m²). The dipole is unchecked. Where two metals' barriers were calculated to differ by 0.65 eV or more, the measured difference was typically a third of that, so a ranking of metals is the calculation's, and may not hold in real contacts. The 25 electron barriers that were calculated at 0.6 eV or less, with 1.5 eV or more for holes, were 0.5 eV too low on average. About a fifth of the library was added after this comparison: most of its magnets, ordered alloys and semimetals, every crystal of over 24 atoms, and those with Pr, Nd or a noble gas. Eleven electron barriers with those metals, seven of them Cr's, were then 0.77 eV off, or 0.43 without Cr on BN, which was 2.2 eV too low. Three more were stopped unfinished.", "properties": {"electron barrier": {"bar": "missed, with an error in a change of substrate of 0.63 eV, against a bar of 0.40 and 1.31 for predicting no change", "least_change_taken_as_resolved": "0.65 eV"}, "hole barrier": {"bar": "missed, with an error in a change of substrate of 0.80 eV, against a bar of 0.40 and 1.71 for predicting no change", "least_change_taken_as_resolved": "0.8 eV"}}, "failed": {"a barrier's change between two metals on one substrate": "an error of 0.44 eV, against a bar of 0.40 and 0.38 for predicting no change", "work of separation": "an error in a change of 1.04 J/m², against a bar of 0.45 and 0.54 for predicting no change"}}, "known_limit": "Against measurements of liquid metals on crystals with a gap, this method's works of separation did worse than predicting no change. They are those of ideal, clean faces, and can be many times the measured ones, above all on diamond, SiC and nitrides.", "warnings": ["Nothing tests how far the two crystals would react in time, or whether this interface could be grown. Other faces, endings or oxygen contents can give very different values."], "substrate": {"formula": "BaSiF6", "space_group": "R-3m", "lattice_lengths_A": [7.131, 7.131, 6.939], "face": "(10-10)", "cells_in_the_ending": 1, "outer_planes_before_relaxing": "F, F₂ at 0.7 Å, BaSi at 1.4 Å, F₃ at 2.1 Å", "on_the_relaxed_bare_face": "each element's outermost atom lies at a depth of 0.0 Å for F, 1.3 Å for Si and 1.5 Å for Ba", "hse06_gap_eV": 10.32, "r2scan_rvv10_gap_without_spin_orbit_coupling_eV": 8.84, "spin_orbit_coupling_included": true, "bare_ionisation_energy_eV": 10.57, "bare_electron_affinity_eV": 0.25}, "film": {"formula": "Fe2B", "space_group": "I4/mcm", "lattice_lengths_A": [5.081, 5.081, 4.226], "face": "(001)", "cells_in_the_ending": 1, "outer_planes_before_relaxing": "B₂, Fe₄ at 1.1 Å, B₂ at 2.1 Å", "on_the_relaxed_bare_face": "each element's outermost atom lies at a depth of 0.0 Å for B and 0.7 Å for Fe", "note": "The lattice lengths are the unstrained crystal's, and the bare levels the strained film's.", "bare_work_function_eV": 5.37}, "fit": "2 cells of Fe₂B(001) on 1 of BaSiF₆(10-10), with [110] along [0001], in 49.5 Å² and 144 atoms; the film is strained by −0.8% and −3.4% in the plane and +2.3% along its normal", "values": {"electron_barrier_eV": 3.82, "hole_barrier_eV": 6.49, "work_of_separation_J_per_m2": 0.25, "shortest_distance_across_A": 1.6, "interface_dipole_eV": 1.29}, "standard_errors": {}, "definitions": {"electron_barrier_eV": "The substrate's conduction edge less the Fermi level.", "hole_barrier_eV": "The Fermi level less the substrate's valence edge.", "work_of_separation_J_per_m2": "The energy to part the interface into two relaxed slabs, with the film still strained.", "shortest_distance_across_A": "The shortest distance between an atom of the substrate and one of the film.", "interface_dipole_eV": "How far joining raises the film's levels against the substrate's, from where a common vacuum level puts them."}, "search": ["the learned potential PET-MAD, with D3's dispersion, relaxed 30 placings of 3 pairs of endings, and has a work of separation of 0.40 J/m² for this one", "BaSiF₆ ends, before relaxing and in one cell of its face, in F, F₂ at 0.7 Å, BaSi at 1.4 Å, F₃ at 2.1 Å", "Fe₂B ends, before relaxing and in one cell of its face, in B₂, Fe₄ at 1.1 Å, B₂ at 2.1 Å", "the potential has no spin, and was given Cr in place of Fe", "in the search, ferromagnetic Fe₂B kept its bulk's structure throughout"], "other_endings": ["in the same DFT with Fe₂B ending in B, Fe₄ at 1.1 Å, B₂ at 2.1 Å (the cut goes through a plane of B₂, and leaves it partly filled, with B), which ranks 0.24 J/m² behind: electron barrier 4.55 eV, hole barrier 5.76 eV, dipole +0.52 eV and work of separation 0.31 J/m², with a bare work function of 5.33 eV for Fe₂B and Fe–F nearest across (its joined cell's furthest atom, of B, moved 0.39 Å)", "in the same DFT with Fe₂B ending in Fe₄, B₂ at 1.1 Å, Fe₄ at 2.1 Å, which ranks 0.58 J/m² behind: electron barrier 3.94 eV, hole barrier 6.37 eV, dipole +0.74 eV and work of separation 0.41 J/m², with a bare work function of 4.93 eV for Fe₂B and Fe–F nearest across (its joined cell's furthest atom, of F, moved 0.29 Å)"], "bonding": "shortest distance across 1.60 Å (B–F, the film's atom first); contacts within 1.17 times their covalent radii and 0.7 Å of both atoms' shortest: B–F 2.0 per nm² at 1.60 Å, B–Ba 2.0 per nm² at 3.27 Å", "structure": {"cell_A": [[6.939, 0.0, 0.0], [0.0, 7.131, 0.0], [0.0, 0.0, 46.08]], "symbols": "F F F Ba Si F F F F F F Ba Si F F F F F F Ba Si F F F F F F Ba Si F F F F F F Ba Si F F F F F F Ba Si F F F F F F Ba Si F F F F F F Ba Si F F F F F F Ba Si F F F Fe Fe Fe Fe B B Fe Fe Fe Fe B B Fe Fe Fe Fe B B Fe Fe Fe Fe B B Fe Fe Fe Fe B B Fe Fe Fe Fe B B Fe Fe Fe Fe B B Fe Fe Fe Fe B B Fe Fe Fe Fe B B Fe Fe Fe Fe B B Fe Fe Fe Fe B B Fe Fe Fe Fe B B", "substrate_atoms": 72, "positions_from_the_learned_potential_A": [[4.62, 7.13, 6.66], [6.69, 1.18, 7.32], [6.7, 5.97, 7.32], [2.18, 0.0, 8.14], [5.69, 0.0, 7.96], [4.69, 5.93, 8.69], [4.68, 1.2, 8.69], [0.15, 3.57, 8.79], [6.65, 0.01, 9.4], [2.2, 4.74, 9.32], [2.19, 2.39, 9.32], [4.72, 3.57, 10.1], [1.2, 3.57, 10.07], [0.26, 2.37, 10.83], [0.26, 4.76, 10.83], [2.46, 7.13, 10.83], [2.27, 3.57, 11.39], [4.46, 1.18, 11.5], [4.46, 5.95, 11.5], [6.92, 0.0, 12.17], [3.47, 7.13, 12.2], [2.47, 5.94, 12.88], [2.47, 1.19, 12.88], [4.78, 3.57, 12.88], [4.47, 7.13, 13.57], [6.78, 4.75, 13.57], [6.78, 2.38, 13.57], [2.31, 3.57, 14.25], [5.78, 3.57, 14.25], [4.78, 2.38, 14.94], [4.78, 4.75, 14.94], [0.16, 7.13, 14.94], [6.78, 3.57, 15.62], [2.16, 1.19, 15.63], [2.16, 5.94, 15.63], [4.63, 7.13, 16.31], [1.16, 7.13, 16.31], [0.16, 5.94, 17.0], [0.16, 1.19, 17.0], [2.47, 3.57, 17.0], [2.16, 7.13, 17.68], [4.47, 4.75, 17.68], [4.47, 2.38, 17.68], [6.94, 3.57, 18.37], [3.47, 3.57, 18.37], [2.47, 2.38, 19.06], [2.47, 4.75, 19.06], [4.78, 7.13, 19.06], [4.47, 3.57, 19.74], [6.78, 1.19, 19.74], [6.78, 5.94, 19.74], [2.31, 0.0, 20.35], [5.79, 0.0, 20.42], [4.79, 5.95, 21.13], [4.79, 1.18, 21.13], [0.06, 3.57, 21.29], [6.8, 0.0, 21.8], [2.08, 4.76, 21.82], [2.08, 2.37, 21.83], [4.56, 3.57, 22.45], [1.15, 3.57, 22.6], [0.17, 2.4, 23.36], [0.17, 4.75, 23.36], [2.67, 7.13, 23.08], [2.23, 3.57, 23.86], [4.64, 1.17, 23.99], [4.63, 5.94, 23.99], [0.18, 0.01, 24.5], [3.53, 7.13, 24.51], [2.58, 5.96, 25.18], [2.59, 1.17, 25.18], [4.58, 7.12, 26.02], [0.38, 1.76, 39.42], [1.54, 5.32, 39.42], [6.16, 6.52, 39.42], [2.69, 0.57, 39.42], [0.96, 3.54, 38.33], [0.96, 7.11, 38.33], [0.38, 5.32, 37.25], [1.54, 1.76, 37.25], [2.69, 6.52, 37.25], [6.16, 0.57, 37.25], [0.96, 7.11, 36.17], [0.96, 3.54, 36.17], [0.38, 1.76, 35.09], [1.54, 5.32, 35.09], [6.16, 6.52, 35.09], [2.69, 0.57, 35.09], [4.43, 7.11, 34.01], [0.96, 7.11, 34.01], [0.38, 5.32, 32.93], [1.54, 1.76, 32.93], [2.69, 6.52, 32.93], [6.16, 0.57, 32.93], [0.96, 7.11, 31.85], [4.43, 7.11, 31.85], [0.38, 1.76, 30.77], [1.54, 5.32, 30.77], [6.16, 6.52, 30.77], [2.69, 0.57, 30.77], [4.43, 7.11, 29.69], [0.96, 7.11, 29.69], [0.38, 5.32, 28.61], [1.54, 1.76, 28.61], [2.69, 6.52, 28.61], [6.16, 0.57, 28.61], [0.96, 7.11, 27.53], [4.43, 7.11, 27.53], [3.85, 5.32, 39.42], [5.0, 1.76, 39.42], [2.69, 2.95, 39.42], [6.16, 4.13, 39.42], [4.43, 7.11, 38.33], [4.43, 3.54, 38.33], [3.85, 1.76, 37.25], [5.0, 5.32, 37.25], [6.16, 2.95, 37.25], [2.69, 4.13, 37.25], [4.43, 3.54, 36.17], [4.43, 7.11, 36.17], [3.85, 5.32, 35.09], [5.0, 1.76, 35.09], [2.69, 2.95, 35.09], [6.16, 4.13, 35.09], [0.96, 3.54, 34.01], [4.43, 3.54, 34.01], [3.85, 1.76, 32.93], [5.0, 5.32, 32.93], [6.16, 2.95, 32.93], [2.69, 4.13, 32.93], [4.43, 3.54, 31.85], [0.96, 3.54, 31.85], [3.85, 5.32, 30.77], [5.0, 1.76, 30.77], [2.69, 2.95, 30.77], [6.16, 4.13, 30.77], [0.96, 3.54, 29.69], [4.43, 3.54, 29.69], [3.85, 1.76, 28.61], [5.0, 5.32, 28.61], [6.16, 2.95, 28.61], [2.69, 4.13, 28.61], [4.43, 3.54, 27.53], [0.96, 3.54, 27.53]], "relaxed_positions_A": [[4.62, 7.13, 6.66], [6.69, 1.18, 7.32], [6.7, 5.97, 7.32], [2.18, 0.0, 8.14], [5.69, 0.0, 7.96], [4.69, 5.93, 8.69], [4.68, 1.2, 8.69], [0.15, 3.57, 8.79], [6.65, 0.01, 9.4], [2.2, 4.74, 9.32], [2.19, 2.39, 9.32], [4.72, 3.57, 10.1], [1.2, 3.57, 10.07], [0.26, 2.37, 10.83], [0.26, 4.76, 10.83], [2.46, 7.13, 10.83], [2.27, 3.57, 11.39], [4.46, 1.18, 11.5], [4.46, 5.95, 11.5], [6.92, 0.0, 12.17], [3.47, 7.13, 12.2], [2.47, 5.94, 12.88], [2.47, 1.19, 12.88], [4.78, 3.57, 12.88], [4.47, 7.13, 13.57], [6.78, 4.75, 13.57], [6.78, 2.38, 13.57], [2.31, 3.57, 14.25], [5.78, 3.57, 14.25], [4.78, 2.38, 14.94], [4.78, 4.75, 14.94], [0.16, 7.13, 14.94], [6.78, 3.57, 15.62], [2.16, 1.19, 15.63], [2.16, 5.94, 15.63], [4.63, 7.13, 16.31], [1.16, 7.13, 16.31], [0.16, 5.94, 17.0], [0.16, 1.19, 17.0], [2.47, 3.57, 17.0], [2.16, 7.13, 17.68], [4.47, 4.75, 17.68], [4.47, 2.38, 17.68], [6.94, 3.57, 18.37], [3.47, 3.57, 18.37], [2.47, 2.38, 19.06], [2.47, 4.75, 19.06], [4.78, 7.13, 19.06], [4.47, 3.57, 19.74], [6.78, 1.19, 19.74], [6.78, 5.94, 19.74], [2.31, -0.0, 20.4], [5.79, 0.0, 20.43], [4.79, 5.94, 21.12], [4.79, 1.19, 21.11], [0.07, 3.58, 21.24], [6.79, -0.01, 21.8], [2.08, 4.76, 21.78], [2.09, 2.37, 21.79], [4.58, 3.56, 22.5], [1.15, 3.56, 22.55], [0.17, 2.38, 23.3], [0.17, 4.75, 23.29], [2.68, 7.14, 23.04], [2.22, 3.55, 23.82], [4.65, 1.17, 23.91], [4.64, 5.95, 23.91], [0.19, 0.0, 24.59], [3.55, 7.13, 24.46], [2.59, 5.96, 25.12], [2.6, 1.17, 25.12], [4.59, 7.12, 25.95], [0.38, 1.76, 39.26], [1.53, 5.32, 39.26], [6.16, 6.52, 39.26], [2.69, 0.57, 39.26], [0.95, 3.54, 38.18], [0.95, 7.11, 38.18], [0.38, 5.32, 37.1], [1.53, 1.76, 37.1], [2.69, 6.52, 37.1], [6.16, 0.57, 37.1], [0.95, 7.11, 36.02], [0.95, 3.54, 36.02], [0.38, 1.76, 34.94], [1.53, 5.32, 34.94], [6.16, 6.52, 34.94], [2.69, 0.57, 34.94], [4.42, 7.11, 33.86], [0.95, 7.11, 33.86], [0.38, 5.32, 32.78], [1.53, 1.76, 32.78], [2.69, 6.52, 32.78], [6.16, 0.57, 32.78], [0.96, 7.11, 31.71], [4.42, 7.11, 31.7], [0.38, 1.76, 30.62], [1.52, 5.32, 30.62], [6.16, 6.5, 30.64], [2.69, 0.58, 30.64], [4.42, 7.11, 29.63], [0.96, 7.11, 29.61], [0.39, 5.32, 28.45], [1.51, 1.76, 28.44], [2.72, 6.53, 28.46], [6.13, 0.55, 28.48], [0.94, 7.1, 27.77], [4.43, 7.11, 27.53], [3.85, 5.32, 39.26], [5.0, 1.76, 39.26], [2.69, 2.95, 39.26], [6.16, 4.13, 39.26], [4.42, 7.11, 38.18], [4.42, 3.54, 38.18], [3.85, 1.76, 37.1], [5.0, 5.32, 37.1], [6.16, 2.95, 37.1], [2.69, 4.13, 37.1], [4.42, 3.54, 36.02], [4.42, 7.11, 36.02], [3.85, 5.32, 34.94], [5.0, 1.76, 34.94], [2.69, 2.95, 34.94], [6.16, 4.13, 34.94], [0.95, 3.54, 33.86], [4.42, 3.54, 33.86], [3.85, 1.76, 32.78], [5.0, 5.32, 32.78], [6.16, 2.95, 32.78], [2.69, 4.13, 32.78], [4.42, 3.54, 31.71], [0.95, 3.54, 31.71], [3.85, 5.32, 30.63], [5.0, 1.76, 30.63], [2.69, 2.94, 30.63], [6.16, 4.14, 30.62], [0.95, 3.54, 29.6], [4.42, 3.54, 29.61], [3.87, 1.74, 28.45], [4.98, 5.35, 28.45], [6.15, 2.96, 28.44], [2.69, 4.13, 28.46], [4.42, 3.55, 27.74], [0.95, 3.55, 27.72]], "largest_force_eV_per_A": 0.139}, "run_times": ["structure search with the learned potential PET-MAD and D3 (144 atoms): 616 s on 16 vCPUs (AMD EPYC).", "r²SCAN+rVV10 potentials and edges of a bulk crystal in our DFT code (8 atoms): 7 s on 16 vCPUs (Intel Xeon).", "HSE06 band edges of a bulk crystal in our DFT code (8 atoms): 8 s on 16 vCPUs (AMD EPYC).", "r²SCAN+rVV10 relaxation of a slab in our DFT code, 7 runs (72 to 144 atoms): 76 to 1,387 s each on 16 vCPUs (AMD EPYC, Intel Xeon).", "r²SCAN+rVV10 single point of a slab in our DFT code, 3 runs (144 atoms): 600 to 928 s each on 60 vCPUs (Intel Xeon).", "r²SCAN+rVV10 single point of a slab in our DFT code, 4 runs (72 atoms): 156 to 224 s each on 16 vCPUs (AMD EPYC, Intel Xeon)."]}